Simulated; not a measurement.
{"material": "Pm-3m TiIr₃(100) on P4/nmm SrTiN₂(001)", "family": "metals on semiconductors and insulators", "design": {"substrate": "SrTiN2", "film": "TiIr3", "fit": 1}, "method": "One abrupt interface between two stoichiometric slabs in vacuum, at 0 K, with the film strained to the substrate. Indices are on the axes of each space group's standard setting. Each crystal was relaxed beforehand in r²SCAN+rVV10 in VASP. The learned potential PET-MAD ranked its faces and endings, and with D3 chose the arrangement, and but for magnetic metals and some other magnets set the film's thinning and inner displacements and each slab's far face, which DFT holds as they are. r²SCAN+rVV10 in our DFT code (PAW, 480 eV, dipole correction) relaxed up to 6 Å on each side of the interface, and the same atoms of each slab alone, for up to three pairs of endings. The values are those of the pair with the highest work of separation less the cost of its two cuts, which is the potential's less what the bare slabs gain in DFT. Band edges are those of the unstrained bulk crystals in HSE06, plus any spin–orbit shift from r²SCAN in VASP, lined up by the atoms' potentials in each slab's middle, and followed to the interface along any field there.", "check_against_measurements": {"summary": "The barriers were compared with published measurements on 249 pairs, whatever face was measured and with a pair's two barriers related by its measured gap, and were 0.45 eV off for electrons and 0.53 for holes (root mean square), with the largest misses on wide gaps. Their differences between two substrates under one metal beat predicting none, though for electrons only narrowly without the gaps of over 5 eV, but those between two metals on one substrate didn't: they were 0.44 eV off against 0.38, though 70% of those measured at 0.2 eV or more had the right sign. The works were compared with those of 62 pairs, mostly from liquid drops on ceramics or glass and then raised by 28% (the median by which the solid metals' calculated surface energies exceed their liquids' measured surface tensions), and were 0.76 J/m² too high on average, most of all on nitrides, SiC and diamond, and their differences were worse than predicting none (1.04 against 0.54 J/m²). The dipole is unchecked. Where two metals' barriers were calculated to differ by 0.65 eV or more, the measured difference was typically a third of that, so a ranking of metals is the calculation's, and may not hold in real contacts. The 25 electron barriers that were calculated at 0.6 eV or less, with 1.5 eV or more for holes, were 0.5 eV too low on average. About a fifth of the library was added after this comparison: most of its magnets, ordered alloys and semimetals, every crystal of over 24 atoms, and those with Pr, Nd or a noble gas. Eleven electron barriers with those metals, seven of them Cr's, were then 0.77 eV off, or 0.43 without Cr on BN, which was 2.2 eV too low. Three more were stopped unfinished.", "properties": {"electron barrier": {"bar": "missed, with an error in a change of substrate of 0.63 eV, against a bar of 0.40 and 1.31 for predicting no change", "least_change_taken_as_resolved": "0.65 eV"}, "hole barrier": {"bar": "missed, with an error in a change of substrate of 0.80 eV, against a bar of 0.40 and 1.71 for predicting no change", "least_change_taken_as_resolved": "0.8 eV"}}, "failed": {"a barrier's change between two metals on one substrate": "an error of 0.44 eV, against a bar of 0.40 and 0.38 for predicting no change", "work of separation": "an error in a change of 1.04 J/m², against a bar of 0.45 and 0.54 for predicting no change"}}, "known_limit": "Against measurements of liquid metals on crystals with a gap, this method's works of separation did worse than predicting no change. They are those of ideal, clean faces, and can be many times the measured ones, above all on diamond, SiC and nitrides.", "warnings": ["Nothing tests how far the two crystals would react in time, or whether this interface could be grown. Other faces, endings or oxygen contents can give very different values."], "caution": "Some of these results are doubtful; see the notes after them.", "substrate": {"formula": "SrTiN2", "space_group": "P4/nmm", "lattice_lengths_A": [3.877, 3.877, 7.692], "face": "(001)", "cells_in_the_ending": 1, "outer_planes_before_relaxing": "SrN, Ti at 1.9 Å, N₂ at 2.6 Å", "on_the_relaxed_bare_face": "each element's outermost atom lies at a depth of 0.0 Å for Sr, 0.1 Å for N and 1.9 Å for Ti", "hse06_gap_eV": 1.92, "r2scan_rvv10_gap_without_spin_orbit_coupling_eV": 1.15, "spin_orbit_coupling_included": true, "bare_ionisation_energy_eV": 3.2, "bare_electron_affinity_eV": 1.29}, "film": {"formula": "TiIr3", "space_group": "Pm-3m", "lattice_lengths_A": [3.841, 3.841, 3.841], "face": "(100)", "cells_in_the_ending": 1, "outer_planes_before_relaxing": "TiIr, Ir₂ at 1.9 Å", "on_the_relaxed_bare_face": "each element's outermost atom lies at a depth of 0.0 Å for Ir and 0.1 Å for Ti", "note": "The lattice lengths are the unstrained crystal's, and the bare levels the strained film's.", "bare_work_function_eV": 5.11}, "fit": "1 cell of TiIr₃(100) on 1 of SrTiN₂(001), with [001] along [100], in 15.0 Å² and 36 atoms; the film is strained by +0.9% and +0.9% in the plane and −0.8% along its normal", "values": {"electron_barrier_eV": 0.05, "hole_barrier_eV": 1.87, "work_of_separation_J_per_m2": 2.06, "shortest_distance_across_A": 2.07, "interface_dipole_eV": 3.77}, "standard_errors": {"electron_barrier_eV": 0.2, "hole_barrier_eV": 0.2, "interface_dipole_eV": 0.2}, "definitions": {"electron_barrier_eV": "The substrate's conduction edge less the Fermi level.", "hole_barrier_eV": "The Fermi level less the substrate's valence edge.", "work_of_separation_J_per_m2": "The energy to part the interface into two relaxed slabs, with the film still strained.", "shortest_distance_across_A": "The shortest distance between an atom of the substrate and one of the film.", "interface_dipole_eV": "How far joining raises the film's levels against the substrate's, from where a common vacuum level puts them.", "standard_errors": "Rough allowances for tied endings, a field in a slab, charge in r²SCAN's bands or a semimetal's gap on the k-mesh. They aren't statistical, and leave out the method's own error."}, "search": ["the learned potential PET-MAD, with D3's dispersion, relaxed 32 placings of 2 pairs of endings, and has a work of separation of 2.09 J/m² for this one", "SrTiN₂ ends, before relaxing and in one cell of its face, in SrN, Ti at 1.9 Å, N₂ at 2.6 Å", "TiIr₃ ends, before relaxing and in one cell of its face, in TiIr, Ir₂ at 1.9 Å"], "other_endings": ["in the same DFT with TiIr₃ ending in Ir₂, TiIr at 1.9 Å, which ranks 0.41 J/m² behind: electron barrier 0.11 eV, hole barrier 1.80 eV, dipole +3.77 eV and work of separation 1.70 J/m², with a bare work function of 5.17 eV for TiIr₃ and Ir–N nearest across (its joined cell's furthest atom, of Ir, moved 0.22 Å; less sure, for charge in r²SCAN's own bands)"], "bonding": "shortest distance across 2.07 Å (Ti–N, the film's atom first); contacts within 1.17 times their covalent radii and 0.7 Å of both atoms' shortest: Ti–N 6.7 per nm² at 2.07 Å, Ir–Sr 6.7 per nm² at 2.74 Å", "structure": {"cell_A": [[3.877, 0.0, 0.0], [0.0, 3.877, 0.0], [0.0, 0.0, 46.08]], "symbols": "Sr N Ti N N Ti N Sr Sr N Ti N N Ti N Sr Sr N Ti N N Ti N Sr Ir Ir Ti Ir Ir Ir Ti Ir Ir Ir Ti Ir", "substrate_atoms": 24, "positions_from_the_learned_potential_A": [[0.01, 1.94, 6.87], [1.94, 0.0, 7.03], [1.94, 0.0, 8.84], [3.87, 0.0, 9.5], [1.93, 1.94, 9.5], [3.88, 1.94, 10.16], [0.0, 1.94, 11.99], [1.94, 0.0, 12.1], [0.0, 1.94, 14.59], [1.94, 0.0, 14.69], [1.94, 0.0, 16.52], [0.0, 0.0, 17.19], [1.94, 1.94, 17.19], [0.0, 1.94, 17.85], [0.0, 1.94, 19.68], [1.94, 0.0, 19.79], [0.0, 1.94, 22.28], [1.94, 0.0, 22.38], [1.94, 0.0, 24.2], [0.0, 0.0, 24.9], [1.94, 1.94, 24.91], [0.0, 1.94, 25.57], [0.01, 1.94, 27.44], [1.94, 3.87, 27.26], [1.96, 1.94, 39.21], [0.02, 0.0, 39.21], [0.02, 1.94, 37.41], [1.95, 3.87, 37.43], [1.95, 1.94, 35.49], [0.01, 3.88, 35.49], [0.01, 1.94, 33.59], [1.95, 3.87, 33.6], [1.96, 1.94, 31.7], [0.02, 3.87, 31.7], [0.01, 1.94, 29.52], [1.96, 3.87, 29.94]], "relaxed_positions_A": [[0.01, 1.94, 6.87], [1.94, 0.0, 7.03], [1.94, 0.0, 8.84], [3.87, 0.0, 9.5], [1.93, 1.94, 9.5], [3.88, 1.94, 10.16], [0.0, 1.94, 11.99], [1.94, 0.0, 12.1], [0.0, 1.94, 14.59], [1.94, 0.0, 14.69], [1.94, 0.0, 16.52], [0.0, 0.0, 17.19], [1.94, 1.94, 17.19], [0.0, 1.94, 17.85], [0.0, 1.94, 19.68], [1.94, 0.0, 19.79], [0.0, 1.94, 22.28], [1.94, 0.0, 22.38], [1.94, -0.0, 24.2], [0.0, -0.0, 24.88], [1.94, 1.94, 24.88], [0.0, 1.94, 25.55], [0.0, 1.94, 27.41], [1.94, 3.88, 27.29], [1.95, 1.93, 39.26], [0.01, 0.0, 39.26], [0.01, 1.94, 37.46], [1.95, 3.87, 37.47], [1.95, 1.94, 35.54], [0.01, 3.88, 35.54], [0.01, 1.94, 33.64], [1.95, 3.87, 33.69], [1.95, 1.94, 31.73], [0.01, 3.87, 31.73], [0.0, 1.94, 29.48], [1.95, 3.87, 30.03]], "largest_force_eV_per_A": 0.029}, "notes_on_the_results": {"warnings": ["The Fermi level has reached r²SCAN's own conduction band, whose carriers hold it back, so the barriers are less sure. The edges are read just behind the relaxed atoms."]}, "run_times": ["structure search with the learned potential PET-MAD and D3 (36 atoms): 105 s on 16 vCPUs (AMD EPYC).", "r²SCAN+rVV10 potentials and edges of a bulk crystal in our DFT code (8 atoms): 14 s on 16 vCPUs (AMD EPYC).", "HSE06 band edges of a bulk crystal in our DFT code (8 atoms): 4 s on 16 vCPUs (AMD EPYC).", "r²SCAN+rVV10 relaxation of a slab in our DFT code (36 atoms): 171 s on 16 vCPUs (AMD EPYC).", "r²SCAN+rVV10 single point of a slab in our DFT code, 5 runs (12 to 36 atoms): 9 to 68 s each on 16 vCPUs (AMD EPYC).", "r²SCAN+rVV10 relaxation of a slab in our DFT code, 4 runs (12 to 36 atoms): 22 to 112 s each on 16 vCPUs (AMD EPYC)."]}